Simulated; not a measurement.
{"series": "Pairs of Ga on a site of Sn with a defect on a site of Sn in rutile SnO2, at the charge -2", "what_changes": "the partner", "about": "These values are gathered from the members' own records, and the series may have further members that aren't given here. A pair of members is compared in the methods that have both. The methods disagree on it if two put it in opposite orders, each by more than any stated margin, and it's otherwise too close to tell if one is within that margin. Signs are counted likewise. A percentage is null where the mean size is within the margin. Agreement between methods doesn't show that they're right.", "quantities": [{"quantity": "the relaxation volume with the Fermi level tied to the valence band's edge, in Å³", "methods_and_checks": ["Plane-wave PAW DFT, from supercells' stresses, with each method on its own lattice. Against measurements, and as a share of their mean size, HSE06 missed the volumes of 12 dopants in Si, Ge, GaAs and diamond by 20% on average, the pressure shifts of 16 levels in Si, Ge, GaAs and InP by 19%, and the traceless dipoles of 6 defects in Si and diamond by 26%, with every clear sign right. Most of those levels' shifts are largely the band's own. No other host was checked, and so no oxide or nitride."], "members": [{"member": "Al on a site of Sn", "note": "In the search this pair lay above its separated parts at every Fermi level, so it isn't bound, and would last only while they can't move.", "HSE06": -10.6, "DD-r²SCAN": -10.4, "r²SCAN": -11.1}, {"member": "Ga on a site of Sn", "note": "In the search this pair lay above its separated parts at every Fermi level, so it isn't bound, and would last only while they can't move.", "HSE06": -7.1, "DD-r²SCAN": -7.3, "r²SCAN": -7.7}, {"member": "In on a site of Sn", "note": "In the search this pair lay above its separated parts at every Fermi level, so it isn't bound, and would last only while they can't move.", "HSE06": 1.3, "DD-r²SCAN": 1.1, "r²SCAN": 1.0}], "agreement": {"margin": 0.7, "all methods": {"on_each_member's_sign": {"agree": 3, "disagree": 0}, "on_each_pair's_order": {"agree": 3, "disagree": 0}}, "DD-r²SCAN against HSE06": {"on_each_member's_sign": {"agree": 3, "disagree": 0}, "on_each_pair's_order": {"agree": 3, "disagree": 0}, "mean_difference": -0.0667, "mean_absolute_difference_as_percent_of_the_mean_size": 3.2, "mean_absolute_difference_in_changes_between_members_as_percent_of_their_mean_size": 3.4}, "r²SCAN against HSE06": {"on_each_member's_sign": {"agree": 3, "disagree": 0}, "on_each_pair's_order": {"agree": 3, "disagree": 0}, "mean_difference": -0.467, "mean_absolute_difference_as_percent_of_the_mean_size": 7.4, "mean_absolute_difference_in_changes_between_members_as_percent_of_their_mean_size": 2.5}}}]}